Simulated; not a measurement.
{"property": "how strain changes a point defect's energies", "host": "wurtzite AlN", "formula": "AlN", "defect": "Be on a site of Al paired with Zr on a site of Al", "symbol": "Be_Al–Zr_Al", "method": "Plane-wave PAW DFT, in a supercell of 300 sites with one k-point at Γ, Gaussian smearing of 0.01 eV and no symmetry, at 0 K and without vibrations, dispersion or spin–orbit coupling. Each charge starts from its own lowest site, structure and spin, which a search of many sites, rebonded shapes and random moves had found in r²SCAN and HSE06, without strain and with an older build. HSE06 relaxed the atoms to 0.005 eV/Å without strain, and to 0.01 at each strain of the series. DD-r²SCAN and r²SCAN each moved the atoms again, without strain. Each method has its own lattice and elastic constants, and its cutoff's middle is 510 eV in HSE06, 570 eV in DD-r²SCAN and 570 eV in r²SCAN. DD-r²SCAN is a dielectric-dependent global hybrid on r²SCAN, whose 23.6% of exact exchange is the inverse of r²SCAN's optical permittivity. G₀W₀ gives only the slope of the host's gap, on r²SCAN's orbitals and lattice and among 6×6×2 k-points, and warned that its gap or screening isn't converged. Each relaxed cell was searched for lower electronic states, with an open shell's net spin held. A strained one starts from the unstrained structure and magnetic order, so another form may come lower under strain. Dipoles come from the stress less the perfect supercell's, averaged over the defect's own symmetry. Charged formation energies have Kumagai and Oba's correction, with r²SCAN's static permittivity and its slope in the strain. Their dipoles take the band edge's own slope, in place of the program's estimated offset.", "known_error": "Against measurements, and as a share of their mean size, HSE06 missed the volumes of 12 dopants in Si, Ge, GaAs and diamond by 20% on average, the pressure shifts of 16 levels in Si, Ge, GaAs and InP by 19%, and the traceless dipoles of 6 defects in Si and diamond by 26%, with every clear sign right. Most of those levels' shifts are largely the band's own. No other host was checked, and so no oxide or nitride.", "definitions": "Strain and stress are positive in tension. The conventional cell's a lies along x and its b in the plane of x and y, and tensors are listed as xx, yy, zz, yz, xz and xy. The elastic dipole is minus the formation energy's slope in the strain, with the atoms' chemical potentials fixed. The relaxation volume is that energy's slope in the pressure, where 1 Å³ is 6.24 meV/GPa. It's the crystal's change of volume at a fixed number of sites. An atom's listed neighbours are only its nearest, and may leave out bonds that are over about a tenth longer. A charged defect's values depend on where its electrons go, and have the Fermi level tied to the valence band's top unless they name the conduction band. Where a strain splits either edge, dipoles and slopes take its mean, while the series takes the highest valence state and the lowest conduction one. Under biaxial strain the crystal is a film on the named plane with a free face, and under uniaxial stress a bar along the named direction with free sides, both by linear elasticity. Slopes are for the printed orientation under each equivalent plane or direction. The series takes at each sign the one that lowers the energy most, as if the defect could turn. Each charge is oriented and turned by itself, so the difference of two charges' printed slopes needn't be a level's. The values hold only for the printed form and its copies under the host's symmetry. Any form on an unlike site or along an unlike bond (basal instead of along c, or the reverse) wasn't strained, though it can lie close in energy and have slopes of the other sign.", "notes": [], "host_crystal": {"space_group": "P6_3mc", "a_b_c_Å": {"HSE06": [3.105, 3.105, 4.968], "DD-r²SCAN": [3.094, 3.094, 4.951], "r²SCAN": [3.107, 3.107, 4.979]}, "volume_per_atom_Å3": {"HSE06": 10.37, "DD-r²SCAN": 10.26, "r²SCAN": 10.41}, "bulk_modulus_GPa": {"HSE06": 212, "DD-r²SCAN": 220, "r²SCAN": 210}, "elastic_constants_in_HSE06_GPa": {"C11": 406, "C12": 140, "C13": 110, "C33": 381, "C44": 123, "C66": 133}, "band_gap_eV": {"HSE06": 5.62, "DD-r²SCAN": 6.79, "r²SCAN": 4.91}, "gap_under_pressure_meV_per_GPa": {"HSE06": 43.7, "DD-r²SCAN": 43.8, "r²SCAN": 42.1, "G₀W₀": 47.5}, "dipole_to_add_per_unit_charge_for_the_conduction_band_in_HSE06_eV": [12.2, 12.2, 4.4, 0.0, 0.0, 0.0]}, "states": [{"charge": 1, "net_spin_μB": 1, "structure_in_HSE06": {"point_group_within_0.04_Å": "1", "in_words": "One Be has 3 N at 1.68 to 1.72 Å, and lies 0.46 Å from a site of Al, which in the perfect crystal has 4 neighbours at a mean 1.89 Å. One Zr has 4 N at 2.02 to 2.07 Å, and lies on a site of Al, which in the perfect crystal has 4 neighbours at a mean 1.89 Å. The largest moments, in μB, are 0.66 on N.", "nearest_atoms_Å": ["Zr 1.56 0.00 0.18", "Be -1.56 0.00 -0.18", "N -3.00 -0.86 -0.32", "N -0.14 -0.94 -0.37", "N -1.47 1.71 -0.31", "N 1.62 1.95 -0.37", "N 3.29 -0.96 -0.36", "N 1.62 0.00 2.25", "N -1.48 0.00 2.42"]}, "Bader_charges_and_volumes_in_HSE06": "Be +1.72 e and 1.7 Å³; Zr +2.36 e and 11.2 Å³; the perfect host's Al +2.48 e and 3.7 Å³; the perfect host's N -2.48 e and 17.0 Å³", "elastic_dipole_eV": {"HSE06": [5.8, 6.2, 13.3, 0.0, 0.6, 0.1], "DD-r²SCAN": [6.5, 6.8, 14.2, 0.0, 0.7, 0.1], "r²SCAN": [6.1, 6.4, 13.2, 0.0, 0.6, 0.1]}, "relaxation_volume_Å3": {"HSE06": 6.6, "DD-r²SCAN": 6.9, "r²SCAN": 6.8}, "relaxation_volume_with_the_Fermi_level_at_the_conduction_band_Å3": {"HSE06": 13.6, "DD-r²SCAN": 13.9, "r²SCAN": 13.5}, "slopes_of_the_formation_energy": {"meV_per_%_of_biaxial_strain": {"(0 0 1)": {"HSE06": -44, "DD-r²SCAN": -53, "r²SCAN": -53}}, "meV_per_%_of_strain_under_uniaxial_stress": {"[1 0 0]": {"HSE06": -14, "DD-r²SCAN": -17, "r²SCAN": -17}, "[1 1 0]": {"HSE06": -18, "DD-r²SCAN": -22, "r²SCAN": -21}, "[0 1 0]": {"HSE06": -15, "DD-r²SCAN": -18, "r²SCAN": -18}}}}, {"charge": 0, "net_spin_μB": 0, "structure_in_HSE06": {"point_group_within_0.1_Å": "m", "in_words": "One Be has 4 N at 1.78 to 1.92 Å, and lies on a site of Al, which in the perfect crystal has 4 neighbours at a mean 1.89 Å. One Zr has 4 N at 1.99 to 2.11 Å, and lies 0.20 Å from a site of Al, which in the perfect crystal has 4 neighbours at a mean 1.89 Å.", "nearest_atoms_Å": ["Zr 0.00 -0.93 1.15", "Be 0.00 0.93 -1.15", "N 1.50 1.70 -1.70", "N -1.50 1.70 -1.70", "N 0.00 1.01 0.68", "N 0.00 -0.94 -1.58", "N 1.71 -1.95 0.71", "N -1.71 -1.95 0.71", "N 0.00 -0.96 3.26"]}, "Bader_charges_and_volumes_in_HSE06": "Be +1.72 e and 1.7 Å³; Zr +2.36 e and 11.1 Å³", "elastic_dipole_eV": {"HSE06": [7.2, 7.6, -0.4, 0.9, 0.0, 0.0], "DD-r²SCAN": [8.0, 8.5, -0.1, 1.0, 0.0, 0.0], "r²SCAN": [7.5, 7.9, 0.2, 0.9, 0.0, 0.0]}, "relaxation_volume_Å3": {"HSE06": 3.4, "DD-r²SCAN": 3.7, "r²SCAN": 3.7}, "slopes_of_the_formation_energy": {"meV_per_%_of_biaxial_strain": {"(0 0 1)": {"HSE06": -151, "DD-r²SCAN": -166, "r²SCAN": -153}}, "meV_per_%_of_strain_under_uniaxial_stress": {"[1 0 0]": {"HSE06": -51, "DD-r²SCAN": -56, "r²SCAN": -52}, "[1 1 0], [0 1 0]": {"HSE06": -55, "DD-r²SCAN": -61, "r²SCAN": -56}}}}, {"charge": -1, "net_spin_μB": 1, "structure_in_HSE06": {"point_group_within_0.04_Å": "m", "in_words": "One Be has 3 N at 1.77 to 1.78 Å and 1 N at 1.99 Å, and lies 0.16 Å from a site of Al, which in the perfect crystal has 4 neighbours at a mean 1.89 Å. One Zr has 3 N at 2.00 to 2.12 Å, 1 N at 2.29 Å, 1 N at 2.58 Å and 1 Be at 2.82 Å, and lies 0.37 Å from a site of Al, which in the perfect crystal has 4 neighbours at a mean 1.89 Å. The host's other largest moves are N by 0.32 Å. The largest moments, in μB, are 0.59 on Zr.", "nearest_atoms_Å": ["Be 0.79 -0.46 -1.07", "Zr -0.79 0.46 1.07", "N 2.18 0.49 -1.65", "N 0.67 -2.13 -1.65", "N 0.91 -0.53 0.71", "N -0.89 0.51 -1.51", "N -0.91 2.55 0.76", "N -2.67 -0.48 0.76", "N -0.89 0.51 3.36"]}, "Bader_charges_and_volumes_in_HSE06": "Be +1.72 e and 1.7 Å³; Zr +1.98 e and 12.7 Å³", "elastic_dipole_eV": {"HSE06": [14.8, 12.7, -4.3, -0.6, 1.0, -1.8], "DD-r²SCAN": [16.2, 13.9, -3.9, -0.6, 1.0, -2.0], "r²SCAN": [15.0, 12.9, -4.1, -0.5, 0.9, -1.8]}, "relaxation_volume_Å3": {"HSE06": 5.2, "DD-r²SCAN": 5.7, "r²SCAN": 5.5}, "relaxation_volume_with_the_Fermi_level_at_the_conduction_band_Å3": {"HSE06": -1.8, "DD-r²SCAN": -1.3, "r²SCAN": -1.3}, "slopes_of_the_formation_energy": {"meV_per_%_of_biaxial_strain": {"(0 0 1)": {"HSE06": -299, "DD-r²SCAN": -324, "r²SCAN": -301}}, "meV_per_%_of_strain_under_uniaxial_stress": {"[1 0 0], [0 1 0]": {"HSE06": -120, "DD-r²SCAN": -130, "r²SCAN": -121}, "[1 1 0]": {"HSE06": -80, "DD-r²SCAN": -86, "r²SCAN": -81}}}}], "levels": [{"transition": "(+1/0)", "notes": ["These charges' lowest forms are different centres, on unlike sites, along unlike axes or with their parts exchanged. So this level and its shifts hold only if the defect can move from one to the other.", "In r²SCAN it lies outside the gap."], "above_the_valence_band_eV": {"HSE06": 0.44, "DD-r²SCAN": 0.97, "r²SCAN": -0.02}, "growth_of_its_distance_from_the_valence_band_meV_per_GPa": {"HSE06": -20, "DD-r²SCAN": -20, "r²SCAN": -19}, "growth_of_its_distance_from_the_conduction_band_meV_per_GPa": {"HSE06": 64, "DD-r²SCAN": 64, "r²SCAN": 61}}, {"transition": "(0/-1)", "above_the_valence_band_eV": {"HSE06": 5.0, "DD-r²SCAN": 5.55, "r²SCAN": 4.48}, "growth_of_its_distance_from_the_valence_band_meV_per_GPa": {"HSE06": 12, "DD-r²SCAN": 13, "r²SCAN": 11}, "growth_of_its_distance_from_the_conduction_band_meV_per_GPa": {"HSE06": 32, "DD-r²SCAN": 31, "r²SCAN": 31}}], "agreement_of_the_methods": "Each of the defect's volumes and slopes has 3 methods. Of the 19 that aren't close to zero, they agree on every sign, and their range is a median 9% of the largest size. They agree on the order of the charges' volumes.", "series_in_HSE06": {"hydrostatic_pressure": {"volume_change_%": [-1.5, 0.0, 1.5], "pressure_GPa": [3.27, 0.0, -3.08], "band_gap_eV": [5.761, 5.623, 5.485], "charge_+1": {"change_in_formation_energy_meV": [130, 0, -131], "the_same_at_the_conduction_band_meV": [269, 0, -269], "mean_distance_from_Be_to_its_3_nearest_N_Å": [1.694, 1.703, 1.713], "mean_distance_from_Zr_to_its_4_nearest_N_Å": [2.034, 2.04, 2.047]}, "charge_0": {"change_in_formation_energy_meV": [67, 0, -67], "mean_distance_from_Be_to_its_4_nearest_N_Å": [1.814, 1.827, 1.841], "mean_distance_from_Zr_to_its_4_nearest_N_Å": [2.039, 2.046, 2.052]}, "charge_-1": {"change_in_formation_energy_meV": [103, 0, -104], "mean_distance_from_Be_to_its_3_nearest_N_Å": [1.768, 1.778, 1.787], "mean_distance_from_Zr_to_its_3_nearest_N_Å": [2.074, 2.082, 2.09]}, "(+1/0)_between_different_centres_above_the_valence_band_eV": [0.376, 0.439, 0.504], "(0/-1)_above_the_valence_band_eV": [5.035, 4.999, 4.962]}, "biaxial_strain_on_(0 0 1)": {"strain_%": [-2.0, -1.0, 0.0, 1.0, 2.0], "stress_GPa": [-10.51, -5.05, 0.0, 4.65, 8.92], "volume_change_per_unit_strain": 1.42, "band_gap_eV": [6.014, 5.84, 5.623, 5.405, 5.189], "rise_of_the_valence_top_beyond_its_mean_slope_meV": [28, -2, 0, -4, -15], "charge_+1": {"change_in_formation_energy_meV": [91, 36, 0, -52, -118], "the_same_at_the_conduction_band_meV": [482, 253, 0, -270, -552], "mean_distance_from_Be_to_its_3_nearest_N_Å": [1.671, 1.687, 1.703, 1.72, 1.738], "mean_distance_from_Zr_to_its_4_nearest_N_Å": [2.024, 2.032, 2.04, 2.049, 2.058]}, "charge_0": {"change_in_formation_energy_meV": [270, 144, 0, -158, -330], "mean_distance_from_Be_to_its_4_nearest_N_Å": [1.799, 1.813, 1.827, 1.843, 1.863], "mean_distance_from_Zr_to_its_4_nearest_N_Å": [2.026, 2.035, 2.046, 2.057, 2.07]}, "charge_-1": {"change_in_formation_energy_meV": [549, 296, 0, -300, -605], "mean_distance_from_Be_to_its_3_nearest_N_Å": [1.768, 1.774, 1.778, 1.777, 1.768], "mean_distance_from_Zr_to_its_3_nearest_N_Å": [2.056, 2.069, 2.082, 2.096, 2.111]}, "(+1/0)_between_different_centres_above_the_valence_band_eV": [0.618, 0.547, 0.439, 0.333, 0.228], "(0/-1)_above_the_valence_band_eV": [5.278, 5.152, 4.999, 4.857, 4.723]}, "uniaxial_stress_along_[1 0 0]_unless_another_is_named": {"strain_%": [-1.0, 0.0, 1.0], "stress_GPa": [-3.53, 0.0, 3.35], "volume_change_per_unit_strain": 0.51, "band_gap_eV": [5.698, 5.623, 5.544], "charge_+1": {"direction": ["[1 0 0]", null, "[1 1 0]"], "change_in_formation_energy_meV": [10, 0, -21], "the_same_at_the_conduction_band_meV": [86, 0, -100], "mean_distance_from_Be_to_its_3_nearest_N_Å": [1.699, 1.703, 1.71], "mean_distance_from_Zr_to_its_4_nearest_N_Å": [2.037, 2.04, 2.044]}, "charge_0": {"direction": ["[1 0 0]", null, "[1 1 0]"], "change_in_formation_energy_meV": [48, 0, -58], "mean_distance_from_Be_to_its_4_nearest_N_Å": [1.822, 1.827, 1.833], "mean_distance_from_Zr_to_its_4_nearest_N_Å": [2.043, 2.046, 2.051]}, "charge_-1": {"direction": ["[1 1 0]", null, "[1 0 0]"], "change_in_formation_energy_meV": [76, 0, -124], "mean_distance_from_Be_to_its_3_nearest_N_Å": [1.769, 1.778, 1.773], "mean_distance_from_Zr_to_its_3_nearest_N_Å": [2.078, 2.082, 2.087]}, "(+1/0)_between_different_centres_above_the_valence_band_eV": [0.477, 0.439, 0.402], "(0/-1)_above_the_valence_band_eV": [5.027, 4.999, 4.933]}}, "run_times": ["HSE06 relaxation and search for lower states of the perfect supercell, in the DFT code (300 atoms): 30 s on one H100.", "HSE06 relaxation and search for lower states, in the DFT code, 3 runs (300 atoms): 34 to 58 s each on one H100.", "HSE06 relaxations and searches for lower states under strain of the perfect supercell, in the DFT code, 4 runs (300 atoms): 50 to 97 s each on one H200.", "HSE06 relaxations and searches for lower states under strain, in the DFT code, 3 runs (300 atoms): 201 to 293 s each on one H100.", "DD-r²SCAN relaxation and search for lower states of the perfect supercell, in the DFT code (300 atoms): 43 s on one H200.", "DD-r²SCAN relaxation and search for lower states, in the DFT code, 3 runs (300 atoms): 43 to 66 s each on one H100.", "r²SCAN relaxation and search for lower states of the perfect supercell, in the DFT code (300 atoms): 66 s on 16 vCPUs (AMD EPYC).", "r²SCAN relaxation and search for lower states, in the DFT code, 3 runs (300 atoms): 187 to 275 s each on 16 vCPUs (Intel Xeon 6975P-C, Intel Xeon Platinum 8488C)."]}